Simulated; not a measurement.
{"title": "B dissolved in Ti, between its sites and at its vacancies", "series": ["B in elemental metals, at vacancies", "B in elemental metals, between the sites", "Light impurities in Ti, at vacancies", "Light impurities in Ti, between the sites"], "method": "Plane-wave PAW DFT in VASP 6.6.1, in a neutral periodic cell of the ideal crystal, of fixed size, with no spin–orbit coupling. The supercells have no spin, though PBEsol tested the guest's main structures for a moment. The learned potentials PET-OMat-S 1.0 and PET-MAD-S 1.6 proposed structures and shaped the optimiser's steps, and give none of the values. r²SCAN relaxed them with quicker settings: a coarse 2×2×2 k-mesh, a smearing of 0.2 eV, a cutoff of 400 eV, and softer PAW datasets, some with fewer semicore shells. Those also gave the guest's force constants, by central differences with the host held still. Its final energies are single points at 500 eV, with the recommended or harder datasets, on a 5×5×4 mesh in the coarse mesh's density (Harris's energy), extrapolated from a smearing of 0.1 eV to none. For those each structure was given any symmetry that it had within 0.1 Å, and stretched to those datasets' lattice, which was relaxed at 800 eV. r²SCAN+rVV10, PBEsol and RPBE gave single points at those structures on the coarse mesh, stretched to each one's own lattice (for r²SCAN+rVV10 only to first order, by the pressure), and take r²SCAN's correction for the mesh and its force constants. Each relaxed its own gases and elements.", "search": "Each potential relaxed the guest from starts all over the crystal and within 2.8 Å of each vacancy, and shook the lowest forms. r²SCAN screened the unlike low ones by single points, and relaxed the likeliest. A lower form can be missed, and the guest meets no other defect or guest. Twenty random cases were searched again, harder and from another seed but with the same potentials. They gave no lower interstitial, and one trap that was 0.04 eV lower. ", "definitions": "A solution energy is that of putting one guest atom in the crystal, in the lowest form found, and is positive where that costs energy. It's static unless it has the zero-point energies, of the guest and the gas alone. At a vacancy the guest may take the empty site or lie beside it, and the removed atom joins the host. A binding energy is that gained when an interstitial guest meets a vacancy that is already there. A solubility is the guests per host atom in equilibrium with 1 bar of each named gas, for an ideal gas and guests that don't meet. Above about −2 it only says how far the guest's activity must fall for the solution to be dilute, and any compound that the guest forms with the host would cap it. Values at a temperature count the guest's own harmonic vibrations and its equivalent places, but not the host's vibrations, expansion, melting or changes of phase, which can be worth a decade or two. A relaxation volume is the defect's swelling of the crystal at a fixed shape: the rise in the cell's pressure times its volume, over the bulk modulus for an even scaling of the perfect crystal. A free crystal's can differ much where the crystal is anisotropic or its atoms shift under pressure, and a small one even in sign. The strain energy is roughly what the even swelling would release, and hasn't been taken off.", "known_errors": "The main method was set against measurements of B, C, N or O in metals, few of which are the metals of chips: 4 heats of solution were off by 35% on average (0.32 eV, at worst 0.76, and 1 too high), and their changes between hosts by 29%, with the right sign in 3 of the 3 large ones; 3 heats of solution under −2 eV were off by 3% on average (0.18 eV, at worst 0.25, and 2 too high), and their changes between hosts by 15%, with the right sign in 2 of the 2 large ones; 3 solubilities were off by 1.6 decades on average (at worst 1.6, and 1 too high). That missed our marks for the heats of solution. Any other quantity here is unchecked. In tests, a still finer mesh moved solution and binding energies by up to 0.07 eV (6%) in eight cases, harder datasets at 600 eV by up to 0.04 eV (1%) in six, and a self-consistent density moved five solution energies by up to 0.03 eV (1%). Seventeen metals' vacancies were within 3% of a second program's. The fine mesh's own correction can be 0.6 eV (20 to 60%), so the other methods, which borrow it, aren't wholly independent. The cell's size wasn't tested. Relaxation volumes come from the coarse mesh, and were up to 12% off for five interstitials, and probably about 20% for copper's vacancy, though one doubtful test gave 50%.", "host": {"name": "Ti", "structure": "hexagonal close-packed", "space_group": "P6_3/mmc (194)", "r²SCAN lattice constants, Å": [2.939, 2.939, 4.644], "r²SCAN bulk modulus, under a uniform stretch with no relaxation, GPa": 117, "supercell": "96 sites, about 12 Å or more from their images"}, "forms": {"as an interstitial": {"solution energy, eV": {"from α-rhombohedral B": {"static": {"r²SCAN": -0.41, "r²SCAN+rVV10": -0.39, "PBEsol": -0.19, "RPBE": -0.33}}, "from B₂H₆, leaving H₂": {"static": {"r²SCAN": -0.28, "r²SCAN+rVV10": -0.35, "PBEsol": -0.13, "RPBE": -0.19}, "with zero-point energies": {"r²SCAN": -0.62, "r²SCAN+rVV10": -0.69, "PBEsol": -0.46, "RPBE": -0.51}}}, "agreement": "r²SCAN, r²SCAN+rVV10, PBEsol and RPBE put the static solution energy from α-rhombohedral B from -0.41 to -0.19 eV, a spread of 54% of r²SCAN's value.", "log₁₀ of the solubility in this form": {"under B₂H₆ and H₂": {"100 °C": {"r²SCAN": 11.7, "r²SCAN+rVV10": 12.6, "PBEsol": 9.6, "RPBE": 10.2}, "400 °C": {"r²SCAN": 8.8, "r²SCAN+rVV10": 9.3, "PBEsol": 7.6, "RPBE": 8.0}, "800 °C": {"r²SCAN": 7.6, "r²SCAN+rVV10": 7.9, "PBEsol": 6.8, "RPBE": 7.0}}}, "r²SCAN's lowest form": {"form": "The guest lies 2.05 Å from the nearest site, which is one of Ti.", "guest's nearest atoms' distances, Å": {"Ti": [2.16, 2.16, 2.16, 2.16, 2.16, 2.16]}, "guest's Bader charge, e": -2.1, "guest's Bader volume, Å³": 15.0, "quanta of the guest's vibrations, meV": [69, 69, 74], "relaxation volume, Å³": 11.0, "strain energy of the fixed cell, eV": 0.03, "atoms around the guest (x y z from it, Å)": "Ti 0.00 1.74 -1.27; Ti -1.51 -0.87 -1.27; Ti 1.51 -0.87 -1.27; Ti -1.51 0.87 1.27; Ti 1.51 0.87 1.27; Ti 0.00 -1.74 1.27; Ti -2.94 1.70 -1.18; Ti 2.94 1.70 -1.18"}}, "at a vacancy": {"lone vacancy's formation energy, eV": {"r²SCAN": 2.33, "r²SCAN+rVV10": 2.42, "PBEsol": 2.19, "RPBE": 2.05}, "solution energy, with the making of the vacancy, eV": {"from α-rhombohedral B": {"static": {"r²SCAN": 0.85, "r²SCAN+rVV10": 0.82, "PBEsol": 0.67, "RPBE": 0.92}}, "from B₂H₆, leaving H₂": {"static": {"r²SCAN": 0.98, "r²SCAN+rVV10": 0.86, "PBEsol": 0.72, "RPBE": 1.06}, "with zero-point energies": {"r²SCAN": 0.58, "r²SCAN+rVV10": 0.45, "PBEsol": 0.33, "RPBE": 0.67}}}, "binding energy, eV": {"static": {"r²SCAN": 1.07, "r²SCAN+rVV10": 1.21, "PBEsol": 1.34, "RPBE": 0.8}, "with zero-point energies": {"r²SCAN": 1.14, "r²SCAN+rVV10": 1.28, "PBEsol": 1.41, "RPBE": 0.87}}, "agreement": "r²SCAN, r²SCAN+rVV10, PBEsol and RPBE put the static binding energy from 0.80 to 1.34 eV, a spread of 50% of r²SCAN's value.", "log₁₀ of the vacancies per host atom that would trap half of the guests": {"100 °C": {"r²SCAN": -16.0, "r²SCAN+rVV10": -17.9, "PBEsol": -19.6, "RPBE": -12.4}, "400 °C": {"r²SCAN": -9.4, "r²SCAN+rVV10": -10.4, "PBEsol": -11.4, "RPBE": -7.4}, "800 °C": {"r²SCAN": -6.4, "r²SCAN+rVV10": -7.0, "PBEsol": -7.6, "RPBE": -5.1}}, "log₁₀ of the solubility in this form, with vacancies in equilibrium": {"under B₂H₆ and H₂": {"100 °C": {"r²SCAN": -3.9, "r²SCAN+rVV10": -2.2, "PBEsol": -0.5, "RPBE": -5.1}, "400 °C": {"r²SCAN": 0.7, "r²SCAN+rVV10": 1.6, "PBEsol": 2.5, "RPBE": 0.0}, "800 °C": {"r²SCAN": 3.0, "r²SCAN+rVV10": 3.5, "PBEsol": 4.1, "RPBE": 2.5}}}, "in r²SCAN": {"form": "The guest is on a site of Ti, 0.0 Å from its centre.", "guest's nearest atoms' distances, Å": {"Ti": [2.69, 2.69, 2.69, 2.69, 2.69, 2.69, 2.85, 2.85, 2.85, 2.85, 2.85, 2.85]}, "guest's Bader charge, e": -1.74, "guest's Bader volume, Å³": 18.4, "quanta of the guest's vibrations, meV": [23, 23, 33], "relaxation volume, Å³": -12.9, "strain energy of the fixed cell, eV": 0.04, "atoms around the guest (x y z from it, Å)": "Ti 1.36 -0.79 2.19; Ti -1.36 -0.79 2.19; Ti 0.00 1.57 2.19; Ti 1.36 -0.79 -2.19; Ti -1.36 -0.79 -2.19; Ti 0.00 1.57 -2.19; Ti 2.85 0.05 0.00; Ti -2.85 0.05 0.00; Ti -1.46 2.44 0.00; Ti 1.46 2.44 0.00; Ti 1.38 -2.49 0.00; Ti -1.38 -2.49 0.00"}}}, "run_times": ["a perfect crystal, relaxed in r²SCAN in VASP, 4 runs (2 to 12 atoms): 49 to 417 s each on 32 vCPUs (AMD EPYC, Intel Xeon).", "a perfect crystal, relaxed in PBEsol in VASP, 3 runs (2 to 12 atoms): 106 to 209 s each on 32 vCPUs (AMD EPYC, Intel Xeon).", "a perfect crystal, relaxed in RPBE in VASP, 3 runs (2 to 12 atoms): 98 to 324 s each on 32 vCPUs (AMD EPYC, Intel Xeon).", "a perfect crystal, relaxed in r²SCAN+rVV10 in VASP, 3 runs (2 to 12 atoms): 206 to 400 s each on 32 vCPUs (AMD EPYC, Intel Xeon).", "a reference gas, relaxed in r²SCAN in VASP, with its vibrations, 2 runs (2 to 8 atoms): 197 to 926 s each on 16 vCPUs (AMD EPYC).", "a reference gas, relaxed in PBEsol in VASP, with its vibrations, 2 runs (2 to 8 atoms): 195 to 347 s each on 16 vCPUs (AMD EPYC).", "a reference gas, relaxed in RPBE in VASP, with its vibrations, 2 runs (2 to 8 atoms): 90 to 338 s each on 16 vCPUs (AMD EPYC).", "a reference gas, relaxed in r²SCAN+rVV10 in VASP, with its vibrations, 2 runs (2 to 8 atoms): 550 to 2,376 s each on 16 vCPUs (AMD EPYC).", "single points in r²SCAN and r²SCAN+rVV10 in VASP, with Bader charges by critic2, and r²SCAN's levels on the fine mesh, 6 runs (95 to 97 atoms): 3,574 to 9,834 s each on 32 vCPUs (AMD EPYC, Intel Xeon).", "a PBEsol single point in VASP, on the coarse mesh, 6 runs (95 to 97 atoms): 807 to 1,500 s each on 16 vCPUs (AMD EPYC).", "a RPBE single point in VASP, on the coarse mesh, 6 runs (95 to 97 atoms): 976 to 1,714 s each on 16 vCPUs (AMD EPYC).", "a search for forms and paths with the learned potential PET-OMat-S 1.0, which only proposes structures (97 atoms): 286 s on 8 vCPUs (AMD EPYC).", "a search for forms and paths with the learned potential PET-MAD-S 1.6, which only proposes structures (97 atoms): 563 s on 8 vCPUs (AMD EPYC).", "the choice of the next runs, with any further paths from the learned potential PET-OMat-S 1.0, 4 runs: 2 to 3 s each on 4 vCPUs (AMD EPYC, Intel Xeon).", "a r²SCAN single point in VASP, to screen a proposed structure, 13 runs (95 to 97 atoms): 818 to 2,342 s each on 16 vCPUs (AMD EPYC, Intel Xeon).", "a r²SCAN relaxation in VASP, with the guest's force constants, 4 runs (96 to 97 atoms): 1,936 to 5,244 s each on 32 vCPUs (Intel Xeon).", "a r²SCAN search for a saddle in VASP, with the guest's force constants and a descent to its ends, 2 runs (97 atoms): 4,911 to 13,780 s each on 32 vCPUs (AMD EPYC).", "PBEsol single points in VASP, with and without spin, 3 runs (96 to 97 atoms): 2,019 to 2,639 s each on 16 vCPUs (AMD EPYC).", "a search for single sites' forms with the learned potential PET-MAD-S 1.6, which only proposes structures (95 atoms): 170 s on 4 vCPUs (AMD EPYC).", "a search for single sites' forms with the learned potential PET-OMat-S 1.0, which only proposes structures (95 atoms): 131 s on 4 vCPUs (AMD EPYC).", "a r²SCAN relaxation in VASP (95 atoms): 1,692 s on 32 vCPUs (AMD EPYC).", "a search for the guest's forms at a vacancy with the learned potential PET-OMat-S 1.0, which only proposes structures (96 atoms): 92 s on 8 vCPUs (AMD EPYC).", "a search for the guest's forms at a vacancy with the learned potential PET-MAD-S 1.6, which only proposes structures (96 atoms): 157 s on 8 vCPUs (AMD EPYC)."]}